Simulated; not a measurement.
{"material": "R3c BiFeO₃(11-20) on Fd-3m Ge(110)", "family": "junctions of semiconductors and insulators", "design": {"substrate": "Ge", "film": "BiFeO3", "fit": 1}, "method": "One abrupt interface between two stoichiometric slabs in vacuum, at 0 K, with the film strained to the substrate. Indices are on the axes of each space group's standard setting. Each crystal was relaxed beforehand in r²SCAN+rVV10 in VASP. The learned potential PET-MAD ranked its faces and endings, and with D3 chose the arrangement, and but for magnetic metals and some other magnets set the film's thinning and inner displacements and each slab's far face, which DFT holds as they are. r²SCAN+rVV10 in our DFT code (PAW, 480 eV, dipole correction) relaxed up to 6 Å on each side of the interface, and the same atoms of each slab alone, for up to three pairs of endings. The values are those of the pair with the highest work of separation less the cost of its two cuts, which is the potential's less what the bare slabs gain in DFT. That pair's bare film is then compared, by its shape, with a table, made once beforehand, of the substrates that this library's calculations relaxed for the same cut of its face. Here the most like of them lies clearly above the lowest in a cell that tiles this one, of those with no more paired anions. So the film is also started from that lowest slab, strained to fit, and relaxed and run in the same way as the search's. It ends 0.27 J/m² lower, so the work of separation, the film's bare levels and the dipole are that film's. The field that carries the film's band edges to the interface in the joined cell is still fitted with the search's own film. Band edges are those of the unstrained bulk crystals in HSE06, plus any spin–orbit shift, lined up by the atoms' potentials in each slab's middle, and followed to the interface along any field there. The spin–orbit shifts of Ge are from r²SCAN in VASP.", "check_against_measurements": {"summary": "The valence offsets were compared with published measurements on 103 pairs, whatever face was measured, and the conduction offsets on 40, many of them derived from measured gaps. They were 0.91 and 0.93 eV off (root mean square). Half of the valence offsets were within 0.38 eV, but 19 missed by over 1 eV, and the worst by 3.9 eV. Sorted afterwards, those with a face that is said to be made neutral by a partly filled plane, or with a warning of a field, did no better than predicting no change, and those with a gap of over 6 eV were about 1.2 eV off. The work and the dipole are unchecked. About a fifth of the library was added after this comparison: most of its magnets, ordered alloys and semimetals, every crystal of over 24 atoms, and those with Pr, Nd or a noble gas.", "properties": {"valence offset": {"bar": "missed, with a mean error in a change of 0.92 eV, against a bar of 0.35 and 1.76 for predicting no change", "least_change_taken_as_resolved": "0.95 eV"}, "conduction offset": {"bar": "missed, with a mean error in a change of 0.70 eV, against a bar of 0.35 and 1.42 for predicting no change", "least_change_taken_as_resolved": "0.95 eV"}}}, "known_limit": "Our DFT code often warns that a k-mesh, which is shifted off Γ, lacks the crystal's symmetry. For 107 bulk crystals with that warning, the HSE06 gaps were within 0.1 eV of VASP's. Its effect on the slabs is untested.", "warnings": ["HSE06 can miss a magnet's gap by over 1 eV. It makes those of iron(III)'s and chromium(III)'s oxides too wide, and those of manganese(II)'s compounds too narrow.", "Nothing tests how far the two crystals would react in time, or whether this interface could be grown. Other faces, endings or oxygen contents can give very different values."], "caution": "Some of these results are doubtful; see the notes after them.", "substrate": {"formula": "Ge", "space_group": "Fd-3m", "lattice_lengths_A": [5.658, 5.658, 5.658], "face": "(110)", "cells_in_the_ending": 1, "outer_planes_before_relaxing": "Ge₂, Ge₂ at 2.0 Å", "hse06_gap_eV": 0.67, "r2scan_rvv10_gap_without_spin_orbit_coupling_eV": 0.44, "spin_orbit_coupling_included": true, "bare_ionisation_energy_eV": 4.75, "bare_electron_affinity_eV": 4.08}, "film": {"formula": "BiFeO3", "space_group": "R3c", "lattice_lengths_A": [5.558, 5.558, 13.717], "face": "(11-20)", "cells_in_the_ending": 1, "outer_planes_before_relaxing": "O, O at 0.4 Å, O at 1.3 Å, Bi₂Fe₂ at 1.7 Å (the cut goes through a plane of O₂, and leaves it partly filled, with O)", "on_the_relaxed_bare_face": "each element's outermost atom lies at a depth of 0.0 Å for O, 0.5 Å for Bi and 1.1 Å for Fe", "space_group_note": "The group is that without the spins. The cell was relaxed in a magnetic order of lower symmetry.", "note": "The lattice lengths are the unstrained crystal's, and the bare levels the strained film's.", "hse06_gap_eV": 3.37, "r2scan_rvv10_gap_without_spin_orbit_coupling_eV": 1.89, "spin_orbit_coupling_included": false, "bare_ionisation_energy_eV": 6.24, "bare_electron_affinity_eV": 2.87}, "fit": "1 cell of BiFeO₃(11-20) on 2 of Ge(110), with [1-10-1] along [001], in 45.3 Å² and 118 atoms; the film is strained by +1.8% and +1.0% in the plane and −0.8% along its normal", "values": {"valence_offset_eV": -2.5, "conduction_offset_eV": 0.2, "work_of_separation_J_per_m2": 1.51, "shortest_distance_across_A": 1.83, "interface_dipole_eV": -1.01, "alignment": "straddling (type I), with the lower conduction edge in Ge and the higher valence edge in Ge"}, "standard_errors": {}, "definitions": {"valence_offset_eV": "The film's valence edge less the substrate's.", "conduction_offset_eV": "The film's conduction edge less the substrate's.", "work_of_separation_J_per_m2": "The energy to part the interface into two relaxed slabs, with the film still strained.", "shortest_distance_across_A": "The shortest distance between an atom of the substrate and one of the film.", "interface_dipole_eV": "How far joining raises the film's levels against the substrate's, from where a common vacuum level puts them."}, "search": ["the learned potential PET-MAD, with D3's dispersion, relaxed 30 placings of 3 pairs of endings, and has a work of separation of 1.60 J/m² for this one, against its own bare slabs", "Ge ends, before relaxing and in one cell of its face, in Ge₂, Ge₂ at 2.0 Å", "BiFeO₃ ends, before relaxing and in one cell of its face, in O, O at 0.4 Å, O at 1.3 Å, Bi₂Fe₂ at 1.7 Å (the cut goes through a plane of O₂, and leaves it partly filled, with O)", "the far face of Ge, away from the interface, is capped with hydrogen, which the count of atoms includes", "the potential has no spin, and was given Ga in place of Fe"], "other_endings": ["with BiFeO₃ ending in O₂, O at 0.9 Å, Bi₂Fe₂ at 1.3 Å, O at 1.7 Å (the cut goes through a plane of O₃, and leaves it partly filled, with O₂), the search's own cells rank 0.18 J/m² behind in the same DFT, and that pair was taken no further", "with BiFeO₃ ending in O, O at 0.4 Å, O at 1.1 Å, Bi₂Fe₂ at 1.5 Å (the cut goes through a plane of O₃, and leaves it partly filled, with O), the search's own cells rank 0.27 J/m² behind in the same DFT, and that pair was taken no further"], "bonding": "shortest distance across 1.83 Å (O–Ge, the film's atom first); contacts within 1.17 times their covalent radii and 0.7 Å of both atoms' shortest: O–Ge 4.4 per nm² at 1.83 Å, Bi–Ge 4.4 per nm² at 2.84–2.88 Å", "magnetism": ["bulk BiFeO₃ is antiferromagnetic, with 4.0 µB on Fe, which came lowest from 6 collinear starts in VASP's r²SCAN before it was relaxed, by 89 meV for each magnetic atom; longer and non-collinear orders weren't tried, and the real crystal's may differ", "in our DFT code's spheres, which differ from VASP's, its magnetic atoms nearest the interface have 3.6 µB on Fe, against 3.5 to 3.6 µB on Fe at the bare face; inside the slab they have 3.7 µB on Fe", "BiFeO₃'s cells are counted as magnetic ones, and its slab's moments needn't cancel", "BiFeO₃'s edges leave out spin–orbit coupling", "with spins started as in the bulk, the joined cell has 0.0 µB, and its parts 0.0"], "moments_of_the_structures_atoms_bohr_magnetons": [-0.0, -0.0, -0.0, 0.0, -0.0, -0.0, -0.0, 0.0, 0.0, -0.0, -0.0, 0.0, 0.0, -0.0, -0.0, 0.0, 0.0, -0.0, -0.0, 0.0, 0.0, -0.0, 0.0, -0.0, -0.0, 0.0, 0.0, 0.0, -0.0, 0.0, 0.0, 0.0, 0.0, 0.0, 0.0, 0.0, 0.0, 0.0, 0.0, 0.0, 0.0, 0.0, 0.01, -0.0, 0.0, 0.0, 0.0, -0.0, 0.15, -0.22, -0.02, 0.0, -0.0, 3.59, -3.48, 0.13, 0.01, 0.09, -0.08, -0.08, -0.08, -0.0, 0.0, 3.72, -3.71, 0.08, 0.08, 0.07, -0.1, -0.07, -0.08, 0.0, 0.0, 3.72, -3.73, 0.08, 0.06, 0.07, -0.07, -0.06, -0.08, -0.0, 0.0, 3.73, -3.73, 0.08, 0.06, 0.08, -0.06, -0.06, -0.07, -0.0, 0.0, 3.73, -3.66, 0.08, 0.05, 0.07, -0.08, -0.08, -0.05, -0.0, 0.0, 3.7, -3.73, 0.05, 0.11, 0.01, -0.13, -0.03, 0.0, 0.0, 0.0, 3.64, -3.58, 0.03, 0.15, -0.15], "structure": {"cell_A": [[0.0, 5.658, 0.0], [-8.002, 0.0, 0.0], [0.0, 0.0, 56.0]], "symbols": "Ge Ge Ge Ge Ge Ge Ge Ge Ge Ge Ge Ge Ge Ge Ge Ge Ge Ge Ge Ge Ge Ge H H Ge Ge Ge Ge Ge Ge Ge Ge Ge Ge Ge Ge Ge Ge Ge Ge Ge Ge Ge Ge Ge Ge H H O O O Bi Bi Fe Fe O O O O O O Bi Bi Fe Fe O O O O O O Bi Bi Fe Fe O O O O O O Bi Bi Fe Fe O O O O O O Bi Bi Fe Fe O O O O O O Bi Bi Fe Fe O O O O O O Bi Bi Fe Fe O O O", "substrate_atoms": 48, "positions_from_the_learned_potential_A": [[-2.0, 4.23, 8.4], [-4.0, 2.85, 8.4], [-4.0, 1.42, 10.37], [-2.0, 0.0, 10.37], [-2.0, 4.25, 12.38], [-4.0, 2.83, 12.38], [-4.0, 1.41, 14.38], [-2.0, 5.66, 14.38], [-2.0, 4.24, 16.38], [-4.0, 2.83, 16.38], [-4.0, 1.41, 18.38], [-2.0, 0.0, 18.38], [-2.0, 4.24, 20.38], [-4.0, 2.83, 20.38], [-4.0, 1.41, 22.38], [-2.0, 5.66, 22.38], [-2.01, 4.25, 24.38], [-4.01, 2.82, 24.39], [-4.01, 1.38, 26.37], [-2.01, 5.64, 26.4], [-2.01, 4.3, 28.43], [-4.03, 2.88, 28.3], [-2.0, 5.14, 7.16], [-3.99, 1.94, 7.16], [-6.0, 4.23, 8.4], [-8.0, 2.85, 8.4], [-8.0, 1.42, 10.37], [-6.0, 0.0, 10.37], [-6.0, 4.25, 12.38], [-8.0, 2.83, 12.38], [0.0, 1.41, 14.38], [-6.0, 5.66, 14.38], [-6.0, 4.24, 16.38], [0.0, 2.83, 16.38], [0.0, 1.41, 18.38], [-6.0, 0.0, 18.38], [-6.0, 4.24, 20.38], [0.0, 2.83, 20.38], [0.0, 1.41, 22.38], [-6.0, 5.66, 22.38], [-6.01, 4.25, 24.38], [-0.0, 2.82, 24.39], [-0.0, 1.39, 26.38], [-6.01, 5.63, 26.41], [-6.01, 4.32, 28.47], [-8.0, 2.86, 28.35], [-6.0, 5.14, 7.16], [-7.99, 1.94, 7.16], [-0.21, 1.06, 48.62], [-3.67, 2.07, 48.84], [-6.24, 3.25, 48.11], [-6.4, 5.48, 47.67], [-2.27, 0.77, 47.96], [-7.87, 2.59, 47.47], [-4.44, 2.98, 47.49], [-1.68, 2.66, 47.1], [-4.38, 4.64, 46.57], [-7.28, 1.37, 46.15], [-7.64, 4.42, 46.26], [-4.11, 1.81, 45.99], [-1.95, 0.39, 45.22], [-2.17, 2.59, 44.81], [-6.06, 2.51, 44.68], [-3.99, 0.01, 44.96], [-0.07, 0.04, 44.88], [-5.82, 0.33, 44.36], [-0.04, 1.87, 43.69], [-3.56, 4.37, 43.6], [-3.58, 1.57, 43.37], [-0.02, 4.7, 43.24], [-5.91, 3.23, 42.46], [-6.23, 5.46, 42.11], [-2.23, 5.47, 42.1], [-0.02, 2.96, 42.1], [-4.02, 2.96, 42.1], [-1.91, 3.23, 41.75], [-4.02, 4.7, 40.97], [-7.58, 1.57, 40.84], [-7.58, 4.4, 40.61], [-4.02, 1.87, 40.48], [-1.91, 0.4, 39.7], [-2.23, 2.63, 39.35], [-6.24, 2.64, 39.34], [-4.02, 0.13, 39.34], [-0.02, 0.13, 39.35], [-5.91, 0.4, 38.99], [-0.02, 1.87, 38.21], [-3.58, 4.4, 38.08], [-3.58, 1.57, 37.86], [-0.02, 4.7, 37.72], [-5.91, 3.23, 36.94], [-6.23, 5.46, 36.6], [-2.23, 5.47, 36.58], [-0.02, 2.96, 36.59], [-4.02, 2.96, 36.59], [-1.91, 3.23, 36.24], [-4.02, 4.7, 35.45], [-7.62, 1.53, 35.37], [-7.62, 4.35, 35.03], [-3.98, 1.77, 35.13], [-1.92, 0.38, 34.02], [-2.15, 2.61, 33.95], [-6.14, 2.64, 34.01], [-4.04, 0.19, 33.84], [-7.97, 0.15, 33.81], [-5.96, 0.39, 33.62], [-0.0, 1.99, 32.89], [-3.96, 4.87, 32.04], [-3.81, 1.8, 32.67], [-0.0, 4.97, 31.97], [-6.01, 3.4, 31.51], [-5.98, 5.63, 31.09], [-2.02, 5.64, 30.96], [-0.03, 3.06, 31.37], [-4.0, 3.04, 31.34], [-1.97, 3.44, 31.35], [-7.98, 1.9, 29.91], [-4.01, 1.92, 29.85]], "relaxed_positions_A": [[-2.0, 4.23, 8.4], [-4.0, 2.85, 8.4], [-4.0, 1.42, 10.37], [-2.0, 0.0, 10.37], [-2.0, 4.25, 12.38], [-4.0, 2.83, 12.38], [-4.0, 1.41, 14.38], [-2.0, 5.66, 14.38], [-2.0, 4.24, 16.38], [-4.0, 2.83, 16.38], [-4.0, 1.41, 18.38], [-2.0, 0.0, 18.38], [-2.0, 4.24, 20.38], [-4.0, 2.83, 20.38], [-4.0, 1.41, 22.38], [-2.0, 5.66, 22.38], [-2.0, 4.24, 24.38], [-4.01, 2.83, 24.38], [-4.01, 1.38, 26.36], [-2.0, 5.64, 26.39], [-2.01, 4.29, 28.43], [-4.01, 2.86, 28.31], [-2.0, 5.14, 7.16], [-3.99, 1.94, 7.16], [-6.0, 4.23, 8.4], [-8.0, 2.85, 8.4], [-8.0, 1.42, 10.37], [-6.0, 0.0, 10.37], [-6.0, 4.25, 12.38], [-8.0, 2.83, 12.38], [0.0, 1.41, 14.38], [-6.0, 5.66, 14.38], [-6.0, 4.24, 16.38], [0.0, 2.83, 16.38], [0.0, 1.41, 18.38], [-6.0, 0.0, 18.38], [-6.0, 4.24, 20.38], [0.0, 2.83, 20.38], [0.0, 1.41, 22.38], [-6.0, 5.66, 22.38], [-6.01, 4.24, 24.39], [-0.0, 2.83, 24.38], [-0.01, 1.39, 26.37], [-6.01, 5.63, 26.41], [-6.01, 4.3, 28.47], [-8.0, 2.84, 28.35], [-6.0, 5.14, 7.16], [-7.99, 1.94, 7.16], [-0.21, 1.06, 48.63], [-3.67, 2.08, 48.86], [-6.24, 3.25, 48.13], [-6.41, 5.48, 47.68], [-2.27, 0.78, 47.97], [-7.87, 2.6, 47.48], [-4.44, 2.98, 47.5], [-1.68, 2.67, 47.12], [-4.38, 4.64, 46.59], [-7.28, 1.38, 46.16], [-7.64, 4.42, 46.28], [-4.11, 1.82, 46.0], [-1.95, 0.4, 45.24], [-2.18, 2.6, 44.82], [-6.07, 2.52, 44.69], [-3.99, 0.01, 44.97], [-0.07, 0.05, 44.9], [-5.82, 0.34, 44.38], [-0.04, 1.87, 43.71], [-3.57, 4.38, 43.61], [-3.59, 1.58, 43.38], [-0.02, 4.71, 43.25], [-5.91, 3.24, 42.47], [-6.24, 5.47, 42.12], [-2.24, 5.47, 42.11], [-0.03, 2.96, 42.11], [-4.03, 2.96, 42.12], [-1.91, 3.24, 41.76], [-4.02, 4.71, 40.98], [-7.59, 1.58, 40.85], [-7.59, 4.41, 40.62], [-4.02, 1.88, 40.49], [-1.91, 0.41, 39.71], [-2.24, 2.64, 39.36], [-6.24, 2.64, 39.35], [-4.03, 0.13, 39.36], [-0.03, 0.13, 39.36], [-5.91, 0.41, 39.01], [-0.02, 1.88, 38.22], [-3.58, 4.41, 38.09], [-3.59, 1.58, 37.87], [-0.02, 4.71, 37.74], [-5.91, 3.24, 36.96], [-6.24, 5.47, 36.61], [-2.24, 5.47, 36.6], [-0.03, 2.96, 36.6], [-4.03, 2.96, 36.6], [-1.91, 3.24, 36.25], [-4.02, 4.71, 35.47], [-7.59, 1.51, 35.41], [-7.59, 4.35, 35.05], [-4.02, 1.77, 35.15], [-1.92, 0.4, 34.07], [-2.14, 2.6, 33.92], [-6.12, 2.62, 33.97], [-4.05, 0.18, 33.82], [-7.96, 0.12, 33.8], [-5.96, 0.4, 33.63], [-0.03, 2.02, 32.92], [-3.97, 4.94, 31.99], [-3.84, 1.86, 32.69], [-0.0, 5.02, 31.93], [-6.01, 3.4, 31.54], [-5.98, 5.65, 31.01], [-2.02, 5.67, 30.92], [-0.02, 3.07, 31.35], [-4.0, 3.05, 31.3], [-1.97, 3.43, 31.4], [-7.98, 1.85, 29.89], [-4.01, 1.86, 29.84]], "largest_force_eV_per_A": 0.06}, "notes_on_the_results": {"warnings": ["Alone, the slab of Ge has states deep in its gap, as a face that isn't fully reconstructed does. Its bare levels, the dipole and the work may therefore be far from a real surface's, and so may the line-up where the crystals hardly bond.", "BiFeO₃'s bare levels, and so the dipole, are those of its partly filled plane, and may be far from a real surface's. So may the line-up, where the crystals hardly bond.", "Alone, the slab of BiFeO₃ has rearranged, moving an atom of O by 2.7 Å. Its bare levels are that slab's, and the work is measured against it.", "The joined cell is the search's own, and wasn't started again from the lower bare film, so it may not be the lowest. A lower one would have a higher work, and could have another line-up and dipole.", "The comparison with measurements had each search's own bare slabs and joined cell, so it doesn't test a work that is found this way."]}, "run_times": ["structure search with the learned potential PET-MAD and D3 (118 atoms): 448 s on 16 vCPUs (AMD EPYC).", "r²SCAN+rVV10 potentials and edges of a bulk crystal in our DFT code, 2 runs (2 to 10 atoms): 3 to 40 s each on 16 vCPUs (AMD EPYC).", "HSE06 band edges of a bulk crystal in our DFT code, 2 runs (2 to 10 atoms): 4 to 28 s each on 16 vCPUs (AMD EPYC).", "r²SCAN+rVV10 relaxation of a slab in our DFT code, 7 runs (48 to 118 atoms): 116 to 754 s each on 16 vCPUs (AMD EPYC, Intel Xeon).", "r²SCAN+rVV10 single point of a slab in our DFT code, 3 runs (118 atoms): 268 to 499 s each on 60 vCPUs (AMD EPYC).", "r²SCAN+rVV10 single point of a slab in our DFT code, 4 runs (48 to 70 atoms): 32 to 110 s each on 16 vCPUs (AMD EPYC).", "r²SCAN+rVV10 relaxation of the film that starts from the table's slab in our DFT code (70 atoms): 208 s on 16 vCPUs (Intel Xeon).", "r²SCAN+rVV10 single point of the film that starts from the table's slab in our DFT code (70 atoms): 244 s on 16 vCPUs (Intel Xeon).", "HSE06 band edges of Ge, at listed points and over the zone, in our DFT code (2 atoms): 8 s on 16 vCPUs (AMD EPYC).", "HSE06 band edges of BiFeO₃, at listed points and over the zone, in our DFT code (10 atoms): 37 s on 16 vCPUs (Intel Xeon)."]}